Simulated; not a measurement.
{"property": "ideal shear strength", "host": "HfS2", "host_structure": "1T", "load": "shear on (0 0 0 1) along [1 -1 0 0]", "series": ["Ideal strengths of 1T-HfS2", "The ideal strength of 1T crystals in shear on (0 0 0 1) along [1 -1 0 0]"], "definition": "The crystal's (0 0 0 1) planes, whose normal is z, are sheared evenly towards [1 -1 0 0], which is x, with its atoms and the other five stresses relaxed. The ideal strength is the first peak of the true stress against the engineering strain, along a path that keeps the cell's periodicity and the symmetry that the load leaves. It is an upper bound for a crystal with no defects, and real ones usually fail far below it.", "method": "r²SCAN+rVV10, rev-vdW-DF2 and optB88-vdW each relaxed the crystal and followed its own path, in VASP 6.6.1 (a patched build), in a cell of 3 atoms with 1,944 k-points and Gaussian smearing of 0.1 eV. All values are from plane waves to 600 eV and the PAW datasets Hf_sv_GW and S_h. Stresses were corrected for the basis's Pulay stress. An optimiser of ours relaxed whatever the load's symmetry leaves free, until what was left should change the stress by about 1% or 0.02 GPa, though a point, even the peak, can be some 6% high where the crystal is about to give way. The highest point was then nudged, within that symmetry, and relaxed again more tightly. A fall of under 2% or 0.03 GPa isn't counted as a peak. The peak is the highest calculated point, so its strain can be off by half a step, and its stress can be about 2% low. The runs had no spin. r²SCAN+rVV10's path was tested near its highest stress, and further back if it was unstable there. The test took the phonons by finite displacements (Phonopy), at the 12 wavevectors of a supercell of 36 atoms with 24 k-points, and long waves in every direction from the elastic constants under that stress. It misses instabilities at other wavevectors, and any that has healed by that strain. Wavevectors are in the conventional cell's reciprocal vectors. Gaps are those on the k-mesh. There is no spin–orbit coupling, zero-point motion or temperature.", "known_errors": "On the cases calculated so far, the main method missed its check against published measurements, most of them taken from abstracts or at second hand: a crystal's lowest limit in shear differed from the stress at an indenter's first pop-in by 38% (1.9 GPa) at the median of 22 crystals, and was the higher in 12, and the order was right in 83% of the pairs whose measurements differ by over 30%. In a sample of cases, a finer k-mesh with less smearing moved most peaks by under 1%, but several metals' by up to 7%. Where a curve pauses, the mesh can also decide whether that pause counts as the first peak, and so change the value severalfold. Single points in a second code, our DFT code, on the same structures gave most peak stresses within 2%, and all over 1 GPa within 6%. ", "peak_stress_GPa": {"r2SCAN+rVV10": 0.45}, "strain_at_the_peak_percent": {"r2SCAN+rVV10": 8.7, "rev-vdW-DF2": 8.8, "optB88-vdW": 8.8}, "how_the_path_ends": {"r2SCAN+rVV10, rev-vdW-DF2 and optB88-vdW": "The stress passes through a smooth peak."}, "earlier_instability": "In r²SCAN+rVV10 no tested phonon or long wave is clearly unstable at a strain of 7.0%, where the stress is 98% of its highest.", "peak_stress_over_modulus_under_this_load_r2SCAN+rVV10": 0.043, "unstrained_crystal": {"space_group": "P-3m1 (164)", "conventional_cell_to_which_the_indices_refer": {"r2SCAN+rVV10": {"a_ang": 3.628, "c_ang": 5.874, "gamma": 120.0}, "rev-vdW-DF2": {"a_ang": 3.619, "c_ang": 5.846, "gamma": 120.0}, "optB88-vdW": {"a_ang": 3.64, "c_ang": 5.887, "gamma": 120.0}}, "modulus_under_this_load_from_the_elastic_constants_r2SCAN+rVV10_GPa": 10.3, "the_same_from_a_parabola_through_the_path's_first_three_points_r2SCAN+rVV10_GPa": 10.1, "structure_r2SCAN+rVV10": {"cell_ang": [[3.142, 1.814, 0.0], [-3.142, 1.814, 0.0], [0.0, 0.0, 5.874]], "atoms_ang": ["Hf 0.000 0.000 0.000", "S -1.047 1.814 1.437", "S 1.047 1.814 4.437"]}}, "path_r2SCAN+rVV10": {"columns": ["strain_percent", "stress_GPa", "energy_meV_per_atom", "volume_change_percent", "strain_along_z_percent", "the_Hf–S_bond_that_stretches_most_ang", "space_between_layers_ang", "gap_eV"], "rows": ["0.0 | 0.0 | 0.0 | 0.0 | 0.0 | 2.54 | 3.0 | 1.32", "1.4 | 0.13 | 0.1 | 0.0 | 0.0 | 2.54 | 3.001 | 1.32", "3.5 | 0.3 | 0.8 | 0.2 | 0.2 | 2.541 | 3.013 | 1.31", "5.2 | 0.39 | 1.6 | 0.5 | 0.5 | 2.541 | 3.027 | 1.3", "6.1 | 0.41 | 2.1 | 0.6 | 0.6 | 2.541 | 3.036 | 1.3", "7.0 | 0.44 | 2.6 | 0.8 | 0.8 | 2.541 | 3.045 | 1.29", "8.7 | 0.45 | 3.7 | 1.1 | 1.1 | 2.541 | 3.065 | 1.28", "10.5 | 0.43 | 4.8 | 1.4 | 1.4 | 2.54 | 3.083 | 1.26", "14.0 | 0.35 | 6.6 | 2.0 | 2.0 | 2.54 | 3.119 | 1.24"]}, "tests_of_stability_r2SCAN+rVV10": {"columns": ["strain_percent", "lowest_phonon", "stiffness_of_the_softest_long_wave_GPa"], "rows": ["7.0 | 1.51 THz at q = (0.167, 0.167, 0) | 2.0"]}, "path_rev-vdW-DF2_strain_percent_and_stress_GPa": "0.0 0.0; 1.4 0.14; 3.5 0.3; 7.0 0.46; 8.8 0.48; 10.5 0.48; 14.0 0.39", "path_optB88-vdW_strain_percent_and_stress_GPa": "0.0 0.0; 1.4 0.13; 3.5 0.27; 7.0 0.41; 8.8 0.44; 10.5 0.43; 14.0 0.35", "at_the_highest_stress_r2SCAN+rVV10": {"space_group": "C2/m (12)", "stresses_xx_yy_zz_yz_xz_xy_GPa_tension_positive": [-0.01, 0.0, 0.01, 0.0, 0.45, 0.0], "bonds_in_the_cell_with_their_lengths_unstrained_and_here_ang": ["6 Hf–S: 2.54 to 2.54"], "structure": {"cell_ang": [[3.137, 1.817, 0.0], [-3.137, 1.817, 0.0], [0.511, 0.0, 5.938]], "atoms_ang": ["Hf 0.000 0.000 0.000", "S -1.041 1.817 1.437", "S 1.552 1.817 4.501"]}}, "run_times": ["r²SCAN+rVV10 relaxation of the crystal, in VASP (3 atoms): 694 s on 16 vCPUs (Intel Xeon).", "r²SCAN+rVV10 relaxations along the path, in VASP, 2 runs (3 atoms): 925 to 1,335 s each on 16 vCPUs (AMD EPYC).", "r²SCAN+rVV10 phonons and stiffness of the unstrained crystal, in VASP (24 atoms): 2,181 s on 32 vCPUs (AMD EPYC).", "r²SCAN+rVV10 phonons and stiffness of the strained crystal, in VASP (36 atoms): 1,814 s on 32 vCPUs (Intel Xeon).", "rev-vdW-DF2 relaxation of the crystal, in VASP (3 atoms): 163 s on 16 vCPUs (AMD EPYC).", "rev-vdW-DF2 relaxations along the path, in VASP (3 atoms): 1,038 s on 16 vCPUs (AMD EPYC).", "optB88-vdW relaxation of the crystal, in VASP (3 atoms): 194 s on 16 vCPUs (AMD EPYC).", "optB88-vdW relaxations along the path, in VASP (3 atoms): 922 s on 16 vCPUs (AMD EPYC)."]}